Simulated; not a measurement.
{"formula": "LaTaSn", "space_group": "P4/nmm", "property": "a calculation that gave no result", "of": {"calculation": "magnetocrystalline anisotropy", "settings": {"functional": "r2SCAN", "self-consistent": false}}, "method": {"name": "magnetocrystalline anisotropy, for the crystal as relaxed in r²SCAN", "program": "dft"}, "notes": ["The remaining notes are on the crystal's structure and ground state.", "r²SCAN can give a metal moments that are too large, or that the real one lacks, and can choose the wrong order."], "structure": {"origin_choice": 2, "cell": {"a": 4.259, "c": 8.769}, "sites": [["La", "2c", 0.25, 0.25, 0.3526], ["Ta", "2a", 0.75, 0.25, 0], ["Sn", "2c", 0.25, 0.25, 0.7728]], "relaxed_in": "r²SCAN", "starting_structure": "a guess, made by putting other elements into a known structure and scaling its cell"}, "ground_state": {"method": "r²SCAN", "program": "dft", "energy_above_hull_meV_per_atom": 224, "magnetic_order": "ferromagnetic"}, "notes_on_the_results": {"notes": ["The anisotropy is not settled, since the spins' response to spin–orbit coupling could not be solved."]}, "run_times": {"this_calculation": ["r²SCAN single point with force-theorem magnetic anisotropy, stopped by an error (6 atoms, 216 k-points, spin-polarised): 12 s on 16 vCPUs (Intel Xeon)."]}}